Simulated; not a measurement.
{"series": "Selective deposition: Mo(NMe₂)₄ [tetrakis(dimethylamido)molybdenum] on a layer of each inhibitor on bare W(110)", "what_changes": "the inhibitor", "about": "These values are gathered from the members' own records, and the series may have further members that aren't given here. A pair of members is compared in the methods that have both. The methods disagree on it if two put it in opposite orders, each by more than any stated margin, and it's otherwise too close to tell if one is within that margin. Signs are counted likewise. A percentage is null where the mean size is within the margin. Agreement between methods doesn't show that they're right.", "quantities": [{"quantity": "the whole precursor's adsorption energy on the full layer, in eV", "methods_and_checks": ["Plane-wave PAW DFT on slabs in the DFT code. Learned potentials proposed the structures, r²SCAN+rVV10 converged them, and any other method is a single point on those. Energies have no zero-point terms. Each member has the fastest of its searched reactions, by transition-state theory at 250 °C and 10 Pa, so the sort can change along the series. A product can fall back until its by-product leaves, or until a further step uses it up, which is assumed to take a second. An H atom that splits off an arriving molecule on a metal is assumed not to return. The layer is one packing in a small periodic cell, on an ideal slab, and a missing molecule repeats in every cell. A real layer has a range of gaps, and boundaries and dirt, and can spread aside to make room. A co-reactant can also change it, as by hydrolysing a silane's remaining ligands. So these numbers don't say whether a real film grows. No barrier in a layer has been checked against a measurement. Forty cases on layers were searched again, from another seed and with twice the effort. In r²SCAN+rVV10, 76 bound states moved by 0.06 eV on average (5% of the binding), and three were lower by 0.2 to 0.9 eV. 126 reactions' tops moved by 0.15 eV (13% of their mean distance from the gas's level): 12 were lower by 0.2 to 1.3 eV, and 14 higher by 0.2 to 1.0. So the fastest rate at 250 °C moved over a hundredfold on 17 of 75 faces. Both searches share their potentials and their rules for sites, and can miss the same path. These are calculated steps on ideal slabs, and no forecast of whether or where a film grows, even where the methods agree. A rule that we built on such steps called 22 of 50 published cases of selective deposition rightly (44%), where always saying “no selectivity” gets 25."], "members": [{"member": "AcOH [acetic acid]", "r²SCAN+rVV10": -0.55, "rev-vdW-DF2": -0.47, "optB88-vdW": -0.72}, {"member": "Hacac [acetylacetone (enol)]", "r²SCAN+rVV10": -0.73, "rev-vdW-DF2": -0.65, "optB88-vdW": -0.89}, {"member": "SiMe₂(NMe₂)₂ [bis(dimethylamino)dimethylsilane]", "r²SCAN+rVV10": -0.67, "rev-vdW-DF2": -0.57, "optB88-vdW": -0.84}, {"member": "SiMe₃(NMe₂) [(dimethylamino)trimethylsilane]", "r²SCAN+rVV10": -0.59, "rev-vdW-DF2": -0.53, "optB88-vdW": -0.81}, {"member": "aniline", "r²SCAN+rVV10": -0.81, "rev-vdW-DF2": -0.71, "optB88-vdW": -0.99}]}, {"quantity": "the energy of the fastest reaction's top on the full layer, from the reactants, in eV", "methods_and_checks": ["Plane-wave PAW DFT on slabs in the DFT code. Learned potentials proposed the structures, r²SCAN+rVV10 converged them, and any other method is a single point on those. Energies have no zero-point terms. Each member has the fastest of its searched reactions, by transition-state theory at 250 °C and 10 Pa, so the sort can change along the series. A product can fall back until its by-product leaves, or until a further step uses it up, which is assumed to take a second. An H atom that splits off an arriving molecule on a metal is assumed not to return. The layer is one packing in a small periodic cell, on an ideal slab, and a missing molecule repeats in every cell. A real layer has a range of gaps, and boundaries and dirt, and can spread aside to make room. A co-reactant can also change it, as by hydrolysing a silane's remaining ligands. So these numbers don't say whether a real film grows. No barrier in a layer has been checked against a measurement. Forty cases on layers were searched again, from another seed and with twice the effort. In r²SCAN+rVV10, 76 bound states moved by 0.06 eV on average (5% of the binding), and three were lower by 0.2 to 0.9 eV. 126 reactions' tops moved by 0.15 eV (13% of their mean distance from the gas's level): 12 were lower by 0.2 to 1.3 eV, and 14 higher by 0.2 to 1.0. So the fastest rate at 250 °C moved over a hundredfold on 17 of 75 faces. Both searches share their potentials and their rules for sites, and can miss the same path. These are calculated steps on ideal slabs, and no forecast of whether or where a film grows, even where the methods agree. A rule that we built on such steps called 22 of 50 published cases of selective deposition rightly (44%), where always saying “no selectivity” gets 25."], "members": [{"member": "AcOH [acetic acid]", "note": "Mo(NMe₂)₄ → C₈H₂₃MoN₄* + H*, by C–H scission. Its top is a constrained structure, and no saddle. Somewhere on its path inhibitors have moved across the face, with no barrier calculated for that.", "r²SCAN+rVV10": 4.11, "rev-vdW-DF2": 4.47, "optB88-vdW": 4.27}, {"member": "Hacac [acetylacetone (enol)]", "note": "Mo(NMe₂)₄ → C₈H₂₃MoN₄* + H*, by C–H scission. Its product has a MoC₈H₂₃N₄ with no bond to the face or the layer. Whether that would stay wasn't calculated.", "r²SCAN+rVV10": 0.99, "rev-vdW-DF2": 1.17, "optB88-vdW": 0.95}, {"member": "SiMe₂(NMe₂)₂ [bis(dimethylamino)dimethylsilane]", "note": "Mo(NMe₂)₄ → C₈H₂₃MoN₄* + H*, by C–H scission.", "r²SCAN+rVV10": 0.93, "rev-vdW-DF2": 1.13, "optB88-vdW": 0.96}, {"member": "SiMe₃(NMe₂) [(dimethylamino)trimethylsilane]", "note": "Mo(NMe₂)₄ → C₈H₂₃MoN₄* + H*, by C–H scission. Its product has a MoC₈H₂₃N₄ with no bond to the face or the layer. Whether that would stay wasn't calculated.", "r²SCAN+rVV10": 0.81, "rev-vdW-DF2": 1.03, "optB88-vdW": 0.81}, {"member": "aniline", "note": "Mo(NMe₂)₄ → C₈H₂₃MoN₄* + H*, by C–H scission. Somewhere on its path inhibitors have moved across the face, with no barrier calculated for that.", "r²SCAN+rVV10": 0.2, "rev-vdW-DF2": 0.35, "optB88-vdW": 0.07}]}, {"quantity": "the whole precursor's adsorption energy on the layer with one molecule missing, in eV", "methods_and_checks": ["Plane-wave PAW DFT on slabs in the DFT code. Learned potentials proposed the structures, r²SCAN+rVV10 converged them, and any other method is a single point on those. Energies have no zero-point terms. Each member has the fastest of its searched reactions, by transition-state theory at 250 °C and 10 Pa, so the sort can change along the series. A product can fall back until its by-product leaves, or until a further step uses it up, which is assumed to take a second. An H atom that splits off an arriving molecule on a metal is assumed not to return. The layer is one packing in a small periodic cell, on an ideal slab, and a missing molecule repeats in every cell. A real layer has a range of gaps, and boundaries and dirt, and can spread aside to make room. A co-reactant can also change it, as by hydrolysing a silane's remaining ligands. So these numbers don't say whether a real film grows. No barrier in a layer has been checked against a measurement. Forty cases on layers were searched again, from another seed and with twice the effort. In r²SCAN+rVV10, 76 bound states moved by 0.06 eV on average (5% of the binding), and three were lower by 0.2 to 0.9 eV. 126 reactions' tops moved by 0.15 eV (13% of their mean distance from the gas's level): 12 were lower by 0.2 to 1.3 eV, and 14 higher by 0.2 to 1.0. So the fastest rate at 250 °C moved over a hundredfold on 17 of 75 faces. Both searches share their potentials and their rules for sites, and can miss the same path. These are calculated steps on ideal slabs, and no forecast of whether or where a film grows, even where the methods agree. A rule that we built on such steps called 22 of 50 published cases of selective deposition rightly (44%), where always saying “no selectivity” gets 25."], "members": [{"member": "AcOH [acetic acid]", "r²SCAN+rVV10": -0.47, "rev-vdW-DF2": -0.38, "optB88-vdW": -0.6}, {"member": "Hacac [acetylacetone (enol)]", "note": "It binds more strongly beyond a barrier to its entry.", "r²SCAN+rVV10": -1.14, "rev-vdW-DF2": -1.0, "optB88-vdW": -1.26}, {"member": "SiMe₂(NMe₂)₂ [bis(dimethylamino)dimethylsilane]", "r²SCAN+rVV10": -3.29, "rev-vdW-DF2": -2.7, "optB88-vdW": -2.7}, {"member": "SiMe₃(NMe₂) [(dimethylamino)trimethylsilane]", "r²SCAN+rVV10": -3.04, "rev-vdW-DF2": -2.59, "optB88-vdW": -2.7}, {"member": "aniline", "r²SCAN+rVV10": -0.94, "rev-vdW-DF2": -0.83, "optB88-vdW": -1.07}]}, {"quantity": "the energy of the fastest reaction's top on the layer with one molecule missing, from the reactants, in eV", "methods_and_checks": ["Plane-wave PAW DFT on slabs in the DFT code. Learned potentials proposed the structures, r²SCAN+rVV10 converged them, and any other method is a single point on those. Energies have no zero-point terms. Each member has the fastest of its searched reactions, by transition-state theory at 250 °C and 10 Pa, so the sort can change along the series. A product can fall back until its by-product leaves, or until a further step uses it up, which is assumed to take a second. An H atom that splits off an arriving molecule on a metal is assumed not to return. The layer is one packing in a small periodic cell, on an ideal slab, and a missing molecule repeats in every cell. A real layer has a range of gaps, and boundaries and dirt, and can spread aside to make room. A co-reactant can also change it, as by hydrolysing a silane's remaining ligands. So these numbers don't say whether a real film grows. No barrier in a layer has been checked against a measurement. Forty cases on layers were searched again, from another seed and with twice the effort. In r²SCAN+rVV10, 76 bound states moved by 0.06 eV on average (5% of the binding), and three were lower by 0.2 to 0.9 eV. 126 reactions' tops moved by 0.15 eV (13% of their mean distance from the gas's level): 12 were lower by 0.2 to 1.3 eV, and 14 higher by 0.2 to 1.0. So the fastest rate at 250 °C moved over a hundredfold on 17 of 75 faces. Both searches share their potentials and their rules for sites, and can miss the same path. These are calculated steps on ideal slabs, and no forecast of whether or where a film grows, even where the methods agree. A rule that we built on such steps called 22 of 50 published cases of selective deposition rightly (44%), where always saying “no selectivity” gets 25."], "members": [{"member": "AcOH [acetic acid]", "note": "Mo(NMe₂)₄ → C₈H₂₃MoN₄* + H*, by C–H scission. Its product has a MoC₈H₂₃N₄ with no bond to the face or the layer. Whether that would stay wasn't calculated. Somewhere on its path inhibitors have moved across the face, with no barrier calculated for that.", "r²SCAN+rVV10": 1.74, "rev-vdW-DF2": 1.97, "optB88-vdW": 1.64}, {"member": "Hacac [acetylacetone (enol)]", "note": "Mo(NMe₂)₄ → C₈H₂₃MoN₄* + H*, by C–H scission.", "r²SCAN+rVV10": -0.49, "rev-vdW-DF2": -0.35, "optB88-vdW": -0.54}, {"member": "SiMe₂(NMe₂)₂ [bis(dimethylamino)dimethylsilane]", "note": "Mo(NMe₂)₄ → Mo(NMe₂)₃* + NMe₂*. Somewhere on its path inhibitors have moved across the face, with no barrier calculated for that.", "r²SCAN+rVV10": -3.03, "rev-vdW-DF2": -2.41, "optB88-vdW": -2.44}, {"member": "SiMe₃(NMe₂) [(dimethylamino)trimethylsilane]", "note": "Mo(NMe₂)₄ → Mo(NMe₂)₃* + NMe₂*.", "r²SCAN+rVV10": -2.51, "rev-vdW-DF2": -1.95, "optB88-vdW": -1.96}, {"member": "aniline", "note": "Mo(NMe₂)₄ → C₈H₂₃MoN₄* + H*, by C–H scission.", "r²SCAN+rVV10": -0.37, "rev-vdW-DF2": -0.19, "optB88-vdW": -0.35}]}]}